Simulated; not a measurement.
{"material": "P6₄22 TaSi₂(0001) on P-1 Mg₂V₂O₇(001)", "family": "metals on semiconductors and insulators", "design": {"substrate": "Mg2V2O7", "film": "TaSi2", "fit": 1}, "method": "One abrupt interface between two stoichiometric slabs in vacuum, at 0 K, with the film strained to the substrate. Indices are on the axes of each space group's standard setting. Each crystal was relaxed beforehand in r²SCAN+rVV10 in VASP. The learned potential PET-MAD ranked its faces and endings, and with D3 chose the arrangement, and but for magnetic metals and some other magnets set the film's thinning and inner displacements and each slab's far face, which DFT holds as they are. r²SCAN+rVV10 in our DFT code (PAW, 480 eV, dipole correction) relaxed up to 6 Å on each side of the interface, and the same atoms of each slab alone, for up to three pairs of endings. The values are those of the pair with the highest work of separation less the cost of its two cuts, which is the potential's less what the bare slabs gain in DFT. Band edges are those of the unstrained bulk crystals in HSE06, plus any spin–orbit shift from r²SCAN in VASP, lined up by the atoms' potentials in each slab's middle, and followed to the interface along any field there.", "check_against_measurements": {"summary": "The barriers were compared with published measurements on 249 pairs, whatever face was measured and with a pair's two barriers related by its measured gap, and were 0.45 eV off for electrons and 0.53 for holes (root mean square), with the largest misses on wide gaps. Their differences between two substrates under one metal beat predicting none, though for electrons only narrowly without the gaps of over 5 eV, but those between two metals on one substrate didn't: they were 0.44 eV off against 0.38, though 70% of those measured at 0.2 eV or more had the right sign. The works were compared with those of 62 pairs, mostly from liquid drops on ceramics or glass and then raised by 28% (the median by which the solid metals' calculated surface energies exceed their liquids' measured surface tensions), and were 0.76 J/m² too high on average, most of all on nitrides, SiC and diamond, and their differences were worse than predicting none (1.04 against 0.54 J/m²). The dipole is unchecked. Where two metals' barriers were calculated to differ by 0.65 eV or more, the measured difference was typically a third of that, so a ranking of metals is the calculation's, and may not hold in real contacts. The 25 electron barriers that were calculated at 0.6 eV or less, with 1.5 eV or more for holes, were 0.5 eV too low on average. About a fifth of the library was added after this comparison: most of its magnets, ordered alloys and semimetals, every crystal of over 24 atoms, and those with Pr, Nd or a noble gas. Eleven electron barriers with those metals, seven of them Cr's, were then 0.77 eV off, or 0.43 without Cr on BN, which was 2.2 eV too low. Three more were stopped unfinished.", "properties": {"electron barrier": {"bar": "missed, with an error in a change of substrate of 0.63 eV, against a bar of 0.40 and 1.31 for predicting no change", "least_change_taken_as_resolved": "0.65 eV"}, "hole barrier": {"bar": "missed, with an error in a change of substrate of 0.80 eV, against a bar of 0.40 and 1.71 for predicting no change", "least_change_taken_as_resolved": "0.8 eV"}}, "failed": {"a barrier's change between two metals on one substrate": "an error of 0.44 eV, against a bar of 0.40 and 0.38 for predicting no change", "work of separation": "an error in a change of 1.04 J/m², against a bar of 0.45 and 0.54 for predicting no change"}}, "known_limit": "Against measurements of liquid metals on crystals with a gap, this method's works of separation did worse than predicting no change. They are those of ideal, clean faces, and can be many times the measured ones, above all on diamond, SiC and nitrides.", "warnings": ["Nothing tests how far the two crystals would react in time, or whether this interface could be grown. Other faces, endings or oxygen contents can give very different values."], "caution": "Some of these results are doubtful; see the notes after them.", "substrate": {"formula": "Mg2V2O7", "space_group": "P-1", "lattice_lengths_A": [4.923, 5.367, 10.513], "face": "(001)", "cells_in_the_ending": 1, "outer_planes_before_relaxing": "O₂, Mg at 0.4 Å, V at 0.9 Å, O₂ at 1.8 Å", "on_the_relaxed_bare_face": "each element's outermost atom lies at a depth of 0.0 Å for O, 0.6 Å for Mg and 1.0 Å for V", "hse06_gap_eV": 4.22, "r2scan_rvv10_gap_without_spin_orbit_coupling_eV": 3.02, "spin_orbit_coupling_included": false, "bare_ionisation_energy_eV": 8.21, "bare_electron_affinity_eV": 3.99}, "film": {"formula": "TaSi2", "space_group": "P6_422", "lattice_lengths_A": [4.767, 4.767, 6.553], "face": "(0001)", "cells_in_the_ending": 1, "outer_planes_before_relaxing": "TaSi₂, TaSi₂ at 2.2 Å", "on_the_relaxed_bare_face": "each element's outermost atom lies at a depth of 0.0 Å for Si and 0.2 Å for Ta", "note": "The lattice lengths are the unstrained crystal's, and the bare levels the strained film's.", "bare_work_function_eV": 4.39}, "fit": "5 cells of TaSi₂(0001) on 4 of Mg₂V₂O₇(001), with [11-20] along [100], in 104.5 Å² and 266 atoms; the film is strained by +4.7% and +1.4% in the plane and −1.0% along its normal", "values": {"electron_barrier_eV": 0.41, "hole_barrier_eV": 3.81, "work_of_separation_J_per_m2": 1.23, "shortest_distance_across_A": 1.7, "interface_dipole_eV": -0.01}, "standard_errors": {"electron_barrier_eV": 0.2, "hole_barrier_eV": 0.2, "interface_dipole_eV": 0.2}, "definitions": {"electron_barrier_eV": "The substrate's conduction edge less the Fermi level.", "hole_barrier_eV": "The Fermi level less the substrate's valence edge.", "work_of_separation_J_per_m2": "The energy to part the interface into two relaxed slabs, with the film still strained.", "shortest_distance_across_A": "The shortest distance between an atom of the substrate and one of the film.", "interface_dipole_eV": "How far joining raises the film's levels against the substrate's, from where a common vacuum level puts them.", "standard_errors": "Rough allowances for tied endings, a field in a slab, charge in r²SCAN's bands or a semimetal's gap on the k-mesh. They aren't statistical, and leave out the method's own error."}, "search": ["the learned potential PET-MAD, with D3's dispersion, relaxed 32 placings, and has a work of separation of 1.40 J/m² for this one", "Mg₂V₂O₇ ends, before relaxing and in one cell of its face, in O₂, Mg at 0.4 Å, V at 0.9 Å, O₂ at 1.8 Å", "TaSi₂ ends, before relaxing and in one cell of its face, in TaSi₂, TaSi₂ at 2.2 Å", "TaSi₂ is chiral, and the search may have laid it in either hand"], "other_endings": [], "bonding": "shortest distance across 1.70 Å (Si–O, the film's atom first); contacts within 1.17 times their covalent radii and 0.7 Å of both atoms' shortest: Si–O 1.9 per nm² at 1.70–1.77 Å, Ta–O 4.8 per nm² at 2.03–2.16 Å, Si–Mg 1.0 per nm² at 2.74 Å", "structure": {"cell_A": [[4.923, 0.0, 0.0], [1.786, 21.237, 0.0], [0.0, 0.0, 46.08]], "symbols": "O O Mg V O O O V Mg O O O O Mg V O O O V Mg O O O O Mg V O O O V Mg O O O O Mg V O O O V Mg O O O O Mg V O O O V Mg O O O O Mg V O O O V Mg O O O O Mg V O O O V Mg O O O O Mg V O O O V Mg O O O O Mg V O O O V Mg O O O O Mg V O O O V Mg O O O O Mg V O O O V Mg O O O O Mg V O O O V Mg O O O O Mg V O O O V Mg O O O O Mg V O O O V Mg O O O O Mg V O O O V Mg O O O O Mg V O O O V Mg O O Ta Si Si Ta Si Si Ta Si Si Ta Si Si Ta Si Si Ta Si Si Ta Si Si Ta Si Si Ta Si Si Ta Si Si Ta Si Si Ta Si Si Ta Si Si Ta Si Si Ta Si Si Ta Si Si Ta Si Si Ta Si Si Ta Si Si Ta Si Si Ta Si Si Ta Si Si Ta Si Si Ta Si Si Ta Si Si Ta Si Si Ta Si Si Ta Si Si Ta Si Si Ta Si Si", "substrate_atoms": 176, "positions_from_the_learned_potential_A": [[2.64, 3.11, 6.94], [0.97, 0.85, 7.21], [4.03, 4.48, 7.52], [1.55, 2.27, 7.9], [0.28, 3.26, 8.48], [2.88, 5.15, 8.89], [2.24, 2.03, 9.57], [3.2, 0.67, 10.22], [0.74, 3.04, 10.71], [4.59, 1.28, 10.99], [1.48, 4.9, 11.15], [4.18, 3.85, 11.98], [1.91, 2.14, 12.23], [0.84, 0.38, 12.44], [3.27, 2.86, 13.0], [4.32, 1.56, 13.7], [2.77, 3.76, 14.28], [5.31, 5.25, 14.45], [0.09, 1.02, 15.25], [1.56, 4.24, 15.76], [0.87, 2.35, 15.93], [3.58, 0.57, 16.18], [5.16, 5.25, 17.02], [2.94, 3.48, 17.27], [2.25, 1.58, 17.44], [3.73, 4.8, 17.95], [3.43, 0.57, 18.75], [1.05, 2.06, 18.93], [4.42, 4.26, 19.51], [0.55, 2.97, 20.2], [3.76, 0.13, 20.76], [1.92, 3.66, 20.96], [4.55, 1.97, 21.25], [2.36, 0.85, 22.13], [4.08, 4.58, 22.27], [3.05, 2.76, 22.41], [0.45, 5.35, 23.05], [1.61, 4.09, 23.57], [0.9, 0.54, 24.36], [3.19, 2.35, 24.57], [2.04, 3.48, 25.16], [4.49, 1.29, 25.55], [2.6, 4.72, 26.28], [0.67, 2.88, 25.82], [1.85, 8.42, 6.94], [5.11, 6.16, 7.21], [3.25, 9.79, 7.52], [0.77, 7.58, 7.9], [4.42, 8.57, 8.48], [2.09, 10.46, 8.89], [1.45, 7.34, 9.57], [2.42, 5.98, 10.22], [4.88, 8.35, 10.71], [3.81, 6.59, 10.99], [5.61, 10.21, 11.15], [3.4, 9.16, 11.98], [1.13, 7.45, 12.23], [4.98, 5.69, 12.44], [2.48, 8.16, 13.0], [3.53, 6.87, 13.7], [1.98, 9.07, 14.28], [4.52, 10.56, 14.45], [4.23, 6.33, 15.25], [5.7, 9.55, 15.76], [5.01, 7.65, 15.93], [2.79, 5.88, 16.18], [4.38, 10.56, 17.02], [2.16, 8.79, 17.27], [1.47, 6.89, 17.44], [2.94, 10.11, 17.95], [2.65, 5.88, 18.75], [5.19, 7.37, 18.93], [3.64, 9.57, 19.51], [4.69, 8.27, 20.2], [2.97, 5.44, 20.76], [1.11, 9.02, 20.95], [3.73, 7.32, 21.26], [1.4, 6.33, 22.05], [3.24, 9.96, 22.36], [2.23, 8.12, 22.4], [4.64, 10.59, 23.08], [5.5, 9.08, 23.57], [4.83, 6.1, 24.44], [2.35, 7.54, 24.76], [1.17, 8.67, 25.2], [3.6, 6.52, 25.91], [1.91, 10.05, 25.71], [4.77, 8.29, 26.32], [5.99, 13.73, 6.94], [4.33, 11.47, 7.21], [2.46, 15.1, 7.52], [4.9, 12.89, 7.9], [3.64, 13.88, 8.48], [6.23, 15.77, 8.89], [5.59, 12.65, 9.57], [1.63, 11.29, 10.22], [4.09, 13.66, 10.71], [3.02, 11.9, 10.99], [4.83, 15.52, 11.15], [2.62, 14.47, 11.98], [5.27, 12.76, 12.23], [4.2, 11.0, 12.44], [1.7, 13.47, 13.0], [2.75, 12.18, 13.7], [6.12, 14.38, 14.28], [3.74, 15.87, 14.45], [3.44, 11.64, 15.25], [4.92, 14.86, 15.76], [4.23, 12.96, 15.93], [2.01, 11.19, 16.18], [3.59, 15.86, 17.02], [1.37, 14.09, 17.27], [5.61, 12.2, 17.44], [2.16, 15.42, 17.95], [1.86, 11.19, 18.75], [4.4, 12.68, 18.93], [2.85, 14.88, 19.51], [3.9, 13.58, 20.2], [2.19, 10.75, 20.76], [5.25, 14.32, 21.03], [2.99, 12.54, 21.2], [5.65, 11.55, 22.11], [2.78, 15.02, 22.24], [1.54, 13.39, 22.28], [4.2, 15.52, 23.04], [5.42, 14.28, 23.8], [4.25, 11.5, 24.43], [1.77, 12.95, 26.34], [5.8, 14.27, 25.59], [3.13, 11.53, 25.99], [1.57, 15.73, 26.41], [4.32, 14.16, 26.49], [5.21, 19.04, 6.94], [3.54, 16.78, 7.21], [6.6, 20.41, 7.52], [4.12, 18.2, 7.9], [2.85, 19.19, 8.48], [5.45, 21.08, 8.89], [4.81, 17.96, 9.57], [5.77, 16.6, 10.22], [3.31, 18.97, 10.71], [2.24, 17.21, 10.99], [4.05, 20.83, 11.15], [1.83, 19.78, 11.98], [4.48, 18.07, 12.23], [3.41, 16.31, 12.44], [5.84, 18.78, 13.0], [1.96, 17.48, 13.7], [5.34, 19.69, 14.28], [2.95, 21.18, 14.45], [2.66, 16.95, 15.25], [4.13, 20.17, 15.76], [3.44, 18.27, 15.93], [6.15, 16.5, 16.18], [2.81, 21.17, 17.02], [5.51, 19.4, 17.27], [4.82, 17.51, 17.44], [6.3, 20.73, 17.95], [6.0, 16.49, 18.75], [3.62, 17.99, 18.93], [2.07, 20.19, 19.51], [3.12, 18.89, 20.2], [1.4, 16.06, 20.76], [4.47, 19.56, 21.06], [2.21, 17.85, 21.21], [5.02, 16.77, 22.22], [1.89, 20.4, 22.23], [5.72, 18.68, 22.47], [3.26, 20.97, 23.06], [4.36, 19.71, 23.88], [3.67, 16.18, 24.45], [1.56, 18.45, 24.61], [5.23, 19.32, 25.41], [2.65, 17.25, 25.68], [5.85, 20.71, 26.31], [4.32, 18.14, 26.38], [2.32, 0.14, 39.0], [6.53, 20.05, 39.14], [4.81, 1.48, 39.13], [3.47, 2.26, 36.99], [5.36, 20.59, 36.96], [1.05, 0.91, 36.96], [4.77, 0.13, 34.81], [4.2, 19.92, 34.81], [2.21, 1.59, 34.82], [2.3, 0.14, 32.66], [6.54, 19.95, 32.7], [4.78, 1.58, 32.68], [3.47, 2.25, 30.56], [5.36, 20.62, 30.55], [1.04, 0.92, 30.5], [4.66, 0.06, 28.35], [4.01, 20.14, 28.52], [2.22, 1.57, 28.33], [1.78, 17.13, 39.0], [4.21, 15.8, 39.14], [4.27, 18.47, 39.13], [2.93, 19.25, 36.99], [3.04, 16.35, 36.96], [5.43, 17.9, 36.96], [4.23, 17.12, 34.81], [1.87, 15.67, 34.81], [1.67, 18.58, 34.82], [1.78, 17.13, 32.65], [4.24, 15.66, 32.62], [4.25, 18.55, 32.69], [2.91, 19.24, 30.62], [3.02, 16.36, 30.49], [5.42, 17.89, 30.52], [4.18, 17.36, 28.38], [1.99, 15.78, 28.14], [1.71, 18.5, 28.45], [4.38, 12.88, 39.0], [1.88, 11.55, 39.14], [1.94, 14.23, 39.13], [5.53, 15.0, 36.99], [5.63, 12.1, 36.96], [3.11, 13.65, 36.96], [1.91, 12.87, 34.81], [4.47, 11.42, 34.81], [4.27, 14.33, 34.82], [4.36, 12.88, 32.65], [1.9, 11.45, 32.68], [1.88, 14.34, 32.61], [5.53, 15.01, 30.36], [5.61, 12.08, 30.53], [3.11, 13.66, 30.52], [1.92, 12.77, 28.43], [4.4, 11.44, 28.38], [4.09, 14.29, 28.2], [2.05, 8.63, 39.0], [4.48, 7.31, 39.14], [4.54, 9.98, 39.13], [3.2, 10.75, 36.99], [3.31, 7.85, 36.96], [5.7, 9.41, 36.96], [4.5, 8.63, 34.81], [2.14, 7.17, 34.81], [1.94, 10.09, 34.82], [2.06, 8.62, 32.65], [4.51, 7.18, 32.68], [4.52, 10.06, 32.69], [3.2, 10.74, 30.59], [3.35, 7.83, 30.52], [5.7, 9.39, 30.54], [4.55, 8.6, 28.35], [2.16, 7.3, 28.41], [1.99, 10.0, 28.43], [4.65, 4.38, 39.0], [2.15, 3.06, 39.14], [2.21, 5.73, 39.13], [0.88, 6.5, 36.99], [0.98, 3.6, 36.96], [3.38, 5.16, 36.96], [2.18, 4.38, 34.81], [4.74, 2.93, 34.81], [4.54, 5.84, 34.82], [4.65, 4.38, 32.64], [2.17, 2.94, 32.67], [2.21, 5.81, 32.67], [0.91, 6.5, 30.56], [1.0, 3.58, 30.49], [3.42, 5.14, 30.49], [2.28, 4.38, 28.33], [4.74, 2.88, 28.33], [4.74, 5.64, 28.39]], "relaxed_positions_A": [[2.64, 3.11, 6.94], [0.97, 0.85, 7.21], [4.03, 4.48, 7.52], [1.55, 2.27, 7.9], [0.28, 3.26, 8.48], [2.88, 5.15, 8.89], [2.24, 2.03, 9.57], [3.2, 0.67, 10.22], [0.74, 3.04, 10.71], [4.59, 1.28, 10.99], [1.48, 4.9, 11.15], [4.18, 3.85, 11.98], [1.91, 2.14, 12.23], [0.84, 0.38, 12.44], [3.27, 2.86, 13.0], [4.32, 1.56, 13.7], [2.77, 3.76, 14.28], [5.31, 5.25, 14.45], [0.09, 1.02, 15.25], [1.56, 4.24, 15.76], [0.87, 2.35, 15.93], [3.58, 0.57, 16.18], [5.16, 5.25, 17.02], [2.94, 3.48, 17.27], [2.25, 1.58, 17.44], [3.73, 4.8, 17.95], [3.43, 0.57, 18.75], [1.05, 2.06, 18.93], [4.42, 4.26, 19.51], [0.55, 2.97, 20.2], [3.76, 0.13, 20.76], [1.92, 3.66, 20.95], [4.54, 1.97, 21.24], [2.36, 0.86, 22.11], [4.09, 4.58, 22.26], [3.04, 2.77, 22.44], [0.47, 5.35, 23.03], [1.59, 4.08, 23.57], [0.86, 0.56, 24.33], [3.18, 2.35, 24.51], [2.04, 3.47, 25.19], [4.45, 1.32, 25.51], [2.61, 4.77, 26.2], [0.62, 2.91, 25.84], [1.85, 8.42, 6.94], [5.11, 6.16, 7.21], [3.25, 9.79, 7.52], [0.77, 7.58, 7.9], [4.42, 8.57, 8.48], [2.09, 10.46, 8.89], [1.45, 7.34, 9.57], [2.42, 5.98, 10.22], [4.88, 8.35, 10.71], [3.81, 6.59, 10.99], [5.61, 10.21, 11.15], [3.4, 9.16, 11.98], [1.13, 7.45, 12.23], [4.98, 5.69, 12.44], [2.48, 8.16, 13.0], [3.53, 6.87, 13.7], [1.98, 9.07, 14.28], [4.52, 10.56, 14.45], [4.23, 6.33, 15.25], [5.7, 9.55, 15.76], [5.01, 7.65, 15.93], [2.79, 5.88, 16.18], [4.38, 10.56, 17.02], [2.16, 8.79, 17.27], [1.47, 6.89, 17.44], [2.94, 10.11, 17.95], [2.65, 5.88, 18.75], [5.19, 7.37, 18.93], [3.64, 9.57, 19.51], [4.69, 8.27, 20.2], [2.97, 5.44, 20.76], [1.12, 9.0, 20.94], [3.73, 7.31, 21.25], [1.42, 6.31, 22.0], [3.23, 9.94, 22.31], [2.25, 8.11, 22.44], [4.61, 10.58, 23.08], [5.44, 9.08, 23.57], [4.87, 6.16, 24.4], [2.41, 7.58, 24.6], [1.16, 8.59, 25.17], [3.59, 6.54, 25.85], [1.81, 10.02, 25.67], [4.78, 8.18, 26.36], [5.99, 13.73, 6.94], [4.33, 11.47, 7.21], [2.46, 15.1, 7.52], [4.9, 12.89, 7.9], [3.64, 13.88, 8.48], [6.23, 15.77, 8.89], [5.59, 12.65, 9.57], [1.63, 11.29, 10.22], [4.09, 13.66, 10.71], [3.02, 11.9, 10.99], [4.83, 15.52, 11.15], [2.62, 14.47, 11.98], [5.27, 12.76, 12.23], [4.2, 11.0, 12.44], [1.7, 13.47, 13.0], [2.75, 12.18, 13.7], [6.12, 14.38, 14.28], [3.74, 15.87, 14.45], [3.44, 11.64, 15.25], [4.92, 14.86, 15.76], [4.23, 12.96, 15.93], [2.01, 11.19, 16.18], [3.59, 15.86, 17.02], [1.37, 14.09, 17.27], [5.61, 12.2, 17.44], [2.16, 15.42, 17.95], [1.86, 11.19, 18.75], [4.4, 12.68, 18.93], [2.85, 14.88, 19.51], [3.9, 13.58, 20.2], [2.19, 10.75, 20.76], [5.25, 14.33, 21.04], [2.98, 12.54, 21.19], [5.65, 11.54, 22.11], [2.79, 15.01, 22.24], [1.54, 13.38, 22.28], [4.22, 15.53, 23.03], [5.43, 14.28, 23.78], [4.16, 11.5, 24.4], [1.76, 13.05, 26.31], [5.76, 14.36, 25.59], [3.02, 11.49, 25.95], [1.59, 15.8, 26.43], [4.34, 14.31, 26.58], [5.21, 19.04, 6.94], [3.54, 16.78, 7.21], [6.6, 20.41, 7.52], [4.12, 18.2, 7.9], [2.85, 19.19, 8.48], [5.45, 21.08, 8.89], [4.81, 17.96, 9.57], [5.77, 16.6, 10.22], [3.31, 18.97, 10.71], [2.24, 17.21, 10.99], [4.05, 20.83, 11.15], [1.83, 19.78, 11.98], [4.48, 18.07, 12.23], [3.41, 16.31, 12.44], [5.84, 18.78, 13.0], [1.96, 17.48, 13.7], [5.34, 19.69, 14.28], [2.95, 21.18, 14.45], [2.66, 16.95, 15.25], [4.13, 20.17, 15.76], [3.44, 18.27, 15.93], [6.15, 16.5, 16.18], [2.81, 21.17, 17.02], [5.51, 19.4, 17.27], [4.82, 17.51, 17.44], [6.3, 20.73, 17.95], [6.0, 16.49, 18.75], [3.62, 17.99, 18.93], [2.07, 20.19, 19.51], [3.12, 18.89, 20.2], [1.4, 16.06, 20.76], [4.48, 19.56, 21.02], [2.22, 17.85, 21.21], [5.01, 16.78, 22.2], [1.88, 20.4, 22.19], [5.72, 18.68, 22.47], [3.24, 20.98, 23.04], [4.31, 19.69, 23.81], [3.73, 16.2, 24.46], [1.55, 18.46, 24.55], [5.21, 19.33, 25.34], [2.68, 17.3, 25.63], [5.78, 20.73, 26.25], [4.33, 18.21, 26.39], [2.33, 0.15, 39.0], [6.55, 20.07, 39.14], [4.82, 1.5, 39.13], [3.49, 2.27, 36.99], [5.37, 20.61, 36.96], [1.06, 0.93, 36.96], [4.79, 0.15, 34.81], [4.21, 19.93, 34.81], [2.22, 1.61, 34.82], [2.3, 0.16, 32.66], [6.52, 19.95, 32.69], [4.82, 1.6, 32.65], [3.47, 2.24, 30.53], [5.34, 20.57, 30.54], [1.02, 0.91, 30.44], [4.52, 0.02, 28.28], [3.84, 20.32, 28.49], [2.38, 1.7, 28.18], [1.79, 17.14, 39.0], [4.22, 15.82, 39.14], [4.28, 18.49, 39.13], [2.95, 19.26, 36.99], [3.05, 16.36, 36.96], [5.45, 17.92, 36.96], [4.25, 17.14, 34.81], [1.88, 15.69, 34.81], [1.68, 18.6, 34.82], [1.8, 17.15, 32.64], [4.24, 15.68, 32.61], [4.28, 18.59, 32.69], [2.93, 19.24, 30.62], [3.07, 16.39, 30.47], [5.42, 17.96, 30.5], [4.25, 17.36, 28.34], [1.96, 15.89, 28.16], [1.82, 18.5, 28.4], [4.39, 12.9, 39.0], [1.89, 11.57, 39.14], [1.96, 14.24, 39.13], [5.54, 15.02, 36.99], [5.64, 12.12, 36.96], [3.12, 13.67, 36.96], [1.92, 12.89, 34.81], [4.48, 11.44, 34.81], [4.28, 14.35, 34.82], [4.36, 12.9, 32.64], [1.86, 11.46, 32.67], [1.92, 14.36, 32.62], [5.55, 15.03, 30.35], [5.63, 12.11, 30.49], [3.1, 13.67, 30.49], [1.96, 12.81, 28.38], [4.37, 11.46, 28.34], [4.03, 14.52, 28.24], [2.06, 8.65, 39.0], [4.49, 7.32, 39.14], [4.55, 10.0, 39.13], [3.22, 10.77, 36.99], [3.32, 7.87, 36.96], [5.72, 9.42, 36.96], [4.52, 8.64, 34.81], [2.15, 7.19, 34.81], [1.95, 10.1, 34.82], [2.07, 8.64, 32.64], [4.52, 7.18, 32.65], [4.55, 10.08, 32.67], [3.21, 10.8, 30.6], [3.38, 7.86, 30.46], [5.7, 9.46, 30.5], [4.49, 8.77, 28.27], [2.13, 7.51, 28.36], [2.03, 10.12, 28.39], [4.66, 4.4, 39.0], [2.16, 3.08, 39.14], [2.23, 5.75, 39.13], [0.89, 6.52, 36.99], [0.99, 3.62, 36.96], [3.39, 5.18, 36.96], [2.19, 4.4, 34.81], [4.75, 2.94, 34.81], [4.55, 5.86, 34.82], [4.67, 4.39, 32.63], [2.16, 2.95, 32.65], [2.23, 5.84, 32.64], [0.93, 6.52, 30.48], [1.02, 3.58, 30.46], [3.43, 5.2, 30.44], [2.36, 4.35, 28.26], [4.73, 2.78, 28.26], [4.82, 5.37, 28.36]], "largest_force_eV_per_A": 0.052}, "notes_on_the_results": {"warnings": ["The Fermi level has reached r²SCAN's own conduction band, whose carriers hold it back, so the barriers are less sure. The edges are read just behind the relaxed atoms.", "The joined cell has rearranged, moving an atom of O in Mg₂V₂O₇ by 1.9 Å, and another search could end elsewhere."]}, "run_times": ["structure search with the learned potential PET-MAD and D3 (266 atoms): 715 s on 16 vCPUs (AMD EPYC).", "r²SCAN+rVV10 potentials and edges of a bulk crystal in our DFT code (22 atoms): 8 s on 16 vCPUs (AMD EPYC).", "HSE06 band edges of a bulk crystal in our DFT code (22 atoms): 21 s on 16 vCPUs (Intel Xeon).", "r²SCAN+rVV10 relaxation of a slab in our DFT code, 4 runs (90 to 266 atoms): 330 to 3,766 s each on 16 vCPUs (Intel Xeon).", "r²SCAN+rVV10 single point of a slab in our DFT code (266 atoms): 792 s on 60 vCPUs (Intel Xeon).", "r²SCAN+rVV10 single point of a slab in our DFT code, 2 runs (90 to 176 atoms): 145 to 319 s each on 16 vCPUs (Intel Xeon)."]}